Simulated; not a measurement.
{"property": "nucleation of a metal on a surface: a small cluster, flat against heaped", "metal": "Cu", "atoms": 3, "substrate": "Si(100)-(2×1), with one OH and one H on each dimer, and every OH on the same side of the row", "series": ["Cu clusters on Si(100)-(2×1), with one OH and one H on each dimer, and every OH on the same side of the row, by the number of atoms", "Clusters of 3 atoms on Si(100)-(2×1), with one OH and one H on each dimer, and every OH on the same side of the row, by the metal", "Clusters of 3 Cu atoms, by the substrate"], "slab": "The slab was cut from the bulk crystal, with 7 atomic layers and an H-capped back. The lowest 2 layers and their H are held. Its cell has 84 atoms.", "method": "Plane-wave PAW DFT, with a dipole correction, a 2×2 k-mesh shifted off Γ and 0.03 eV of Gaussian smearing, from which the energies are extrapolated to none. r²SCAN+rVV10 (cutoff 570 eV) chose the structures. PBEsol (510 eV) and rev-vdW-DF2 (510 eV) relaxed those again wherever they give a value, with no wider search. All are on r²SCAN+rVV10's lattice. In the DFT code each final energy had a search for lower electronic states with collinear spins, which doesn't try every magnetic order. There is no spin–orbit, zero-point or thermal term, and no vibrations were calculated. The free atom is in each method's lowest state, which needn't be the real atom's.", "search": "The learned potentials PET-MAD-S v1.6.0 and PET-OMat-S v1.0.0 (with D3) and a third one relaxed 474 random, grown and altered starts, some of them as deep as the lone adatom, and any that split or came within 4.3 Å of its periodic image was dropped. r²SCAN+rVV10 at 450 eV on a 1×1 k-mesh shifted off Γ began to relax 31 of their low structures, and went on with 10, of which 6 had the full settings. A potential also chose some of the relaxations' steps, but every structure here ends on DFT's own forces (at most 0.06 eV/Å, or 0.08 in the other relaxed methods).", "definitions": "A cluster is heaped if an atom sits on top of others, or stands over 1.2 Å above one and clearly further from the slab, so an upright one counts. Any other is called flat, and can be tilted, puckered or even three-dimensional. Either may be a saddle. One under which a bond of the slab has parted counts apart, as reacted. Reactions, alloying and defects weren't searched for. But for their difference, the energies are of the lower of flat and heaped, and a positive binding is a gain.", "known_errors": "This method missed our own marks against measurements. In r²SCAN+rVV10, dimers' binding on metals had a median error of 47% (0.09 eV; always guessing the measured median gives 34%), too strong in 6 of 14, with the right sign in 10 of 11 changes over 0.1 eV. Lone atoms' binding, nearly all on metals, had a median error of 26% (0.53 eV; always guessing the measured median gives 15%), too strong in 21 of 26, with the right sign in 48 of 62 changes over 0.1 eV. Whether the flat cluster of six is the lower gave the observed wetting in 50 of 59 pairs, and wrongly said 'wets' in 9 and 'does not wet' in 0, while guessing that metals alone are wetted gets 50. No nitride, silica or passivated face was among these. A search of twice the effort from another seed, on 25 random pairs of this sort, ended over 0.1 eV lower for 8 of 129 structures and as much higher for 1 (by at most 1.2 eV, or 11% of that one's binding against free atoms). It found 6 forms that the first hadn't, and missed 3. With a denser mesh (and a metal one layer thicker) or a wider sheet, the binding per atom of 12 clusters of four against free atoms moved by at most 0.09 eV (2%). Heaped less flat moved by at most 0.11 eV (10% of its mean size), but for one case whose new search missed the lowest heap, by 2.0 eV.", "doubts": ["Some of these results are doubtful; see the notes after them."], "note": "Its flat form's atoms differ in height by 1.6 Å, so that form isn't a level layer.", "energies_eV": {"heaped less flat, for the whole cluster (positive if flat is lower)": {"r²SCAN+rVV10": 0.14, "PBEsol": 0.25, "rev-vdW-DF2": 0.04}, "binding per atom, against lone adatoms": {"r²SCAN+rVV10": 0.36, "PBEsol": 0.22, "rev-vdW-DF2": 0.43}, "binding of the last atom, against a lone adatom": {"r²SCAN+rVV10": 0.59, "PBEsol": 0.53, "rev-vdW-DF2": 0.5}, "energy per atom over the bulk metal": {"r²SCAN+rVV10": 1.44, "PBEsol": 1.22, "rev-vdW-DF2": 1.34}, "binding per atom, against free atoms": {"r²SCAN+rVV10": 2.69, "PBEsol": 2.85, "rev-vdW-DF2": 2.26}}, "agreement_on_the_sign": {"heaped less flat, for the whole cluster (positive if flat is lower)": "too close to tell, as a value is within 0.05 eV of zero", "binding per atom, against lone adatoms": "all 3 methods agree"}, "reacted_over_the_lowest_intact_in_r²SCAN+rVV10_eV": -0.6, "structures_in_r²SCAN+rVV10": {"surface_cell_ang": [[10.87, 0.0], [0.0, 10.87]], "flat": {"shape": "planar", "raised_atoms": 0, "distances_between_neighbours_ang": [2.34, 2.35, 2.36], "each_atom's_nearest_in_the_slab_ang": ["Si 2.31, Si 2.35, Si 2.48", "H 1.75, H 1.80, Si 2.39, Si 2.45, Si 2.46", "O 2.00"], "heights_over_the_clean_slab's_highest_atom_but_H_ang": [-1.96, -0.54, -0.32], "largest_move_of_a_slab_atom_but_H_ang": 0.29, "atoms'_Hirshfeld_moments_muB": [0.0, 0.0, 0.0], "moment_of_the_cell_muB": 0.0, "work_function_eV": 3.44, "binding_within_the_cluster_lifted_off_and_frozen_eV": 3.91, "binding_of_that_frozen_cluster_to_the_slab_eV": 4.17, "distance_to_its_periodic_image_ang": 8.9, "atoms_from_its_middle_ang": ["Cu -0.33 -0.83 -1.02", "Cu -0.87 0.97 0.40", "Cu 1.20 -0.15 0.62"], "nearest_slab_atoms_ang": ["H -0.21 2.54 0.81", "H -2.53 0.42 0.83", "O 3.17 -0.13 0.95", "Si 1.75 -1.54 -1.72", "Si 0.27 -0.16 -3.19", "Si -1.18 1.32 -1.94", "Si -3.03 0.51 -0.66", "Si -0.36 3.13 -0.67", "H 0.02 -2.29 1.27", "H 3.62 0.66 1.28", "Si 3.62 -0.62 -0.64", "Si 0.74 -3.38 -0.54", "O 0.37 -3.17 1.08"]}, "heaped": {"shape": "planar", "raised_atoms": 1, "distances_between_neighbours_ang": [2.28, 2.33, 2.35], "each_atom's_nearest_in_the_slab_ang": ["Si 2.26, Si 2.28, Si 2.32", "O 2.02", "H 1.66, Si 2.38, Si 2.55"], "heights_over_the_clean_slab's_highest_atom_but_H_ang": [-1.94, 0.27, -0.36], "largest_move_of_a_slab_atom_but_H_ang": 0.26, "bader_charge_e": 0.16, "atoms'_Hirshfeld_moments_muB": [0.0, 0.0, 0.0], "moment_of_the_cell_muB": 0.0, "work_function_eV": 3.34, "binding_within_the_cluster_lifted_off_and_frozen_eV": 3.95, "binding_of_that_frozen_cluster_to_the_slab_eV": 3.98, "distance_to_its_periodic_image_ang": 8.7, "atoms_from_its_middle_ang": ["Cu 0.40 0.03 -1.26", "Cu 0.92 -0.20 0.95", "Cu -1.31 0.17 0.31"], "nearest_slab_atoms_ang": ["H -2.92 -0.13 0.61", "O 2.92 -0.38 0.75", "Si 0.00 -0.31 -3.46", "Si 1.45 -1.84 -2.03", "Si -1.48 1.15 -2.03", "Si -3.35 0.23 -0.91", "H -0.23 -2.29 0.83", "H 3.50 0.31 1.08", "H -0.23 2.68 0.56", "Si 3.28 -0.85 -0.88", "Si -0.56 3.01 -0.87", "O 0.00 -3.23 0.71"]}, "reacted": {"shape": "planar", "distances_between_neighbours_ang": [2.36, 2.52, 2.53], "each_atom's_nearest_in_the_slab_ang": ["Si 2.25, Si 2.30, Si 2.35", "Si 2.32, Si 2.48, Si 2.50, Si 2.56", "Si 2.32, Si 2.49, Si 2.51, Si 2.55"], "heights_over_the_clean_slab's_highest_atom_but_H_ang": [-1.73, -2.87, -2.87], "slab_bonds_parted": {"Si–Si": 2}, "largest_move_of_a_slab_atom_but_H_ang": 2.4, "bader_charge_e": -0.07, "atoms'_Hirshfeld_moments_muB": [0.1, 0.1, 0.1], "moment_of_the_cell_muB": 1.0, "highest_filled_and_lowest_empty_level_on_the_mesh_from_the_vacuum_eV": [-4.56, -4.4], "distance_to_its_periodic_image_ang": 8.8, "atoms_from_its_middle_ang": ["Cu 0.89 -0.91 0.76", "Cu -1.28 -0.38 -0.38", "Cu 0.39 1.29 -0.38"], "nearest_slab_atoms_ang": ["Si -0.34 0.37 2.13", "Si 0.93 -0.92 -1.54", "Si -2.58 -0.17 1.53", "Si 0.19 2.61 1.52", "Si 2.42 -2.40 -0.22", "Si -1.72 1.74 -1.60", "Si -3.16 -2.03 -0.30", "Si 2.04 3.17 -0.30", "H 3.07 -1.25 2.94", "Si -0.47 -2.23 -2.93", "Si 2.24 0.48 -2.93", "O 1.06 -3.68 2.52", "Si 1.43 -4.18 0.98", "Si 4.20 -1.39 0.98", "Si -3.15 0.54 -3.04", "Si -0.53 3.16 -3.04"]}}, "lone_adatom": {"binding_against_the_free_atom_eV": {"r²SCAN+rVV10": 2.33, "PBEsol": 2.64, "rev-vdW-DF2": 1.83}, "in_r²SCAN+rVV10": {"each_atom's_nearest_in_the_slab_ang": ["Si 2.37, Si 2.37, Si 2.40, Si 2.40, Si 2.41, Si 2.51"], "heights_over_the_clean_slab's_highest_atom_but_H_ang": [-3.03], "largest_move_of_a_slab_atom_but_H_ang": 0.09, "bader_charge_e": -0.01, "atoms'_Hirshfeld_moments_muB": [0.0], "moment_of_the_cell_muB": 0.0, "work_function_eV": 3.44}}, "free_atom's_unpaired_electrons": {"r²SCAN+rVV10": 1.0, "PBEsol": 1.0, "rev-vdW-DF2": 1.0, "HSE06+D3(BJ)": 1.0}, "bulk_metal_cohesive_energy_eV": {"r²SCAN+rVV10": 4.14, "PBEsol": 4.08, "rev-vdW-DF2": 3.6}, "clean_slab_in_r²SCAN+rVV10": {"band_edges_from_the_vacuum_on_a_2x2_mesh_through_Gamma_eV": [-4.86, -3.55]}, "other_runs": "Those of the lone adatom, the clean slab and the other references are in this pair's record of two atoms, and each smaller cluster's in its own.", "notes_on_the_results": {"doubts": ["The lone adatom lies 3.0 Å below the slab's highest atom but H, and so in the surface or a hollow of it.", "An atom of the flat cluster of 2 lies 0.6 Å below the slab's highest atom but H, and so in the surface or a hollow of it.", "An atom of the heaped cluster of 2 lies 2.8 Å below the slab's highest atom but H, and so in the surface or a hollow of it.", "An atom of the flat cluster lies 2.0 Å below the slab's highest atom but H, and so in the surface or a hollow of it.", "An atom of the heaped cluster lies 1.9 Å below the slab's highest atom but H, and so in the surface or a hollow of it.", "In r²SCAN+rVV10 the lone adatom has sunk into the surface, while 2 of the 3 atoms of the cluster that the energies use lie over 1.5 Å higher. So its bindings against lone adatoms include the cost of bringing those up, and don't say how atoms bind when they meet on top of the surface.", "With 3 Cu a reacted structure lies lower in r²SCAN+rVV10, so the intact ones that the energies use are only metastable."]}, "run_times": ["relaxations with a learned potential, and not DFT, 4 runs (87 atoms): 1 to 15 s each on one shared H100.", "search for a cluster's structures on the learned potential PET-MAD-S v1.6.0 (87 atoms): 581 s on 8 vCPUs (Intel Xeon).", "search for a cluster's structures on the learned potential PET-OMat-S v1.0.0 (87 atoms): 804 s on 8 vCPUs (AMD EPYC).", "r²SCAN+rVV10 points of a first look at a cluster, in the DFT code, 13 runs (87 atoms): 61 to 221 s each on 8 vCPUs (AMD EPYC, AMD EPYC 9755, Intel Xeon).", "r²SCAN+rVV10 points of a first look at a cluster (first steps chosen on PET-MAD-S v1.6.0, corrected to them), in the DFT code, 9 runs (87 atoms): 75 to 244 s each on 8 vCPUs (AMD EPYC, AMD EPYC 9755, Intel Xeon).", "r²SCAN+rVV10 points of a first look at a cluster (first steps chosen on PET-OMat-S v1.0.0, corrected to them), in the DFT code, 9 runs (87 atoms): 62 to 301 s each on 8 vCPUs (AMD EPYC, AMD EPYC 9755, Intel Xeon).", "r²SCAN+rVV10 points that relax a cluster (first steps chosen on PET-MAD-S v1.6.0, corrected to them), in the DFT code, 2 runs (87 atoms): 44 to 200 s each on 8 vCPUs (AMD EPYC).", "r²SCAN+rVV10 points that relax a cluster (first steps chosen on PET-OMat-S v1.0.0, corrected to them), in the DFT code, 2 runs (87 atoms): 50 to 117 s each on 8 vCPUs (AMD EPYC, Intel Xeon).", "r²SCAN+rVV10 points that relax a cluster, in the DFT code, 4 runs (87 atoms): 130 to 225 s each on 8 vCPUs (AMD EPYC, AMD EPYC 9755).", "r²SCAN+rVV10 points that relax a cluster, with the search for lower states (first steps chosen on PET-MAD-S v1.6.0, corrected to them), in the DFT code, 3 runs (87 atoms): 414 to 473 s each on 16 vCPUs (AMD EPYC, Intel Xeon 6975P-C).", "r²SCAN+rVV10 points that relax a cluster, with the search for lower states, in the DFT code, 2 runs (87 atoms): 375 to 732 s each on 16 vCPUs (AMD EPYC, Intel Xeon).", "search for a cluster's structures at the lone adatom's depth, on the learned potential PET-MAD-S v1.6.0 (87 atoms): 124 s on 16 vCPUs (Intel Xeon).", "search for a cluster's structures at the lone adatom's depth, on the learned potential PET-OMat-S v1.0.0 (87 atoms): 229 s on 16 vCPUs (AMD EPYC).", "r²SCAN+rVV10 points that relax a cluster, with the search for lower states (first steps chosen on PET-OMat-S v1.0.0, corrected to them), in the DFT code (87 atoms): 458 s on 16 vCPUs (AMD EPYC).", "PBEsol points that relax a cluster, with the search for lower states (first steps chosen on PET-MAD-S v1.6.0, corrected to them), in the DFT code (87 atoms): 183 s on 16 vCPUs (Intel Xeon).", "rev-vdW-DF2 points that relax a cluster, with the search for lower states (first steps chosen on PET-MAD-S v1.6.0, corrected to them), in the DFT code (87 atoms): 234 s on 16 vCPUs (Intel Xeon).", "r²SCAN+rVV10 single points of a cluster lifted off its slab, with the search for lower states, in the DFT code, 2 runs (3 atoms): 90 to 214 s each on 8 vCPUs (AMD EPYC 9755, Intel Xeon).", "PBEsol points that relax a cluster, with the search for lower states, in the DFT code (87 atoms): 148 s on 16 vCPUs (AMD EPYC).", "rev-vdW-DF2 points that relax a cluster, with the search for lower states, in the DFT code (87 atoms): 263 s on 16 vCPUs (Intel Xeon 6975P-C)."]}